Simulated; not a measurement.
{"property": "local vibrational modes of a defect", "host": "α-quartz SiO₂", "formula": "SiO2", "defect": "S on a site of O paired with an interstitial H", "symbol": "S_O–H_i", "charge": "+1", "space_group_of_the_host": "P3_221", "series": ["Local modes of an interstitial H paired with another defect, in α-quartz SiO₂", "Local modes of S_O–H_i in α-quartz SiO₂, by charge", "Local modes of S_O–H_i(+1) across hosts"], "method": "Every value is calculated by DFT, and not measured, in the plane-wave PAW program VASP 6.6.1, and is in the meta-GGA r²SCAN unless it's under another method's name. The cell has 72 sites, on the lattice of r²SCAN in our DFT code, with one mean-value k-point, a cutoff of 500 eV and the PAW files H_GW, O_GW_new, S_GW and Si. Its charge has a uniform background, and its forces no correction for that. Each run began with a rough one in PBEsol, from neutral atoms, whose mismatch in charge can set off a BRMIX warning there. The form and spin that it starts from were the lowest at this charge in HSE06, in a search of many sites, shapes and spins in our DFT code, on an earlier build, in which this charge is stable for some Fermi levels. That leaves out states whose carrier spreads into the host's bands. Such a search misses a lower form in about 4% of cases. r²SCAN relaxed that start, and moved the light atom (H#1) by ±0.02 Å along three axes. The other force constants began as the perfect supercell's in r²SCAN, with guessed springs for new bonds. Those that a local mode needs were then calculated, by further moves along it, until at least 95% of it lay along calculated moves. That analysis is by our own code. To compare methods, the screened hybrid HSE06 and the GGAs PBEsol and RPBE were each set to relax the defect in that cell, and to move it there along the highest of those modes, up to three (only the highest of a degenerate set), allowing for a small change in their shape. All keep that one lattice. Each method's own would change its values. A stretch's anharmonic levels solve Schrödinger's equation on r²SCAN's curve along that mode alone. That leaves out its coupling to bends, rotation and the neighbours' own motion, which matters most for H between two atoms or in a strong hydrogen bond. There is no dispersion term, spin–orbit coupling, temperature or zero-point expansion of the lattice.", "lab_check": "For modes of H, r²SCAN passed a check against 43 measured lines, mostly stretches, in Si, Ge, III–V and II–VI compounds and oxides. Taking the anharmonic fundamental where one is given, it was 3.3% off on average and 12% at worst, and its changes between defects in one host were 15% off, with the right sign in all 61 that were over 3%. Ten of those stretches have only a harmonic value, which was 5% too high on average. With the same anharmonic shifts, HSE06 was about 4% off (mostly too high), PBEsol 6% (mostly too low) and RPBE 3%. Over both H and heavier atoms, 45 isotope shifts were 4.6% off. Most of the measured lines were read in abstracts, reviews and tables, and no mode in a gap of the host's bands was among them.", "known_error": "In 95 defects in oxides, nitrides and other crystals with wide gaps, a cell of about twice this size changed local modes by 0.5% on average and 2.6% at most, but for one that relaxed otherwise. A 2×2×2 k-mesh changed those of about 120 defects by 0.2% on average and 3% at most. Harder PAW files at 950 eV changed 115 defects' modes by 0.5% on average and 7% at most. Moving every atom changed three defects' by at most 0.2%. A mode near a band's edge can count as local in one cell and not in another, and one can be missed if it's weakly localised, above all in a gap, or if it lies mostly on a displaced neighbour. Under 1,000 cm⁻¹ HSE06's values, which come from its forces, are now and then rough. ", "definitions": "A local mode here lies outside the perfect crystal's phonon bands (over 1% above their top, or in a gap and 2.5% clear of them), and has at least 30% of its kinetic energy on the light atoms and their neighbours. The defect's other atoms may have modes of their own, which are given apart, and only where they were calculated and lie over 2% above the bands. The point group is that of the atoms within about 3 Å of the defect, to 0.05 Å. Modes that it makes degenerate are given as one, at their mean, since the cell's shape and its k-points can split them, and can lower the point group too. Wavenumbers are harmonic unless they're called anharmonic, and are for each element's commonest isotope. Whether a mode shows in infrared absorption or Raman scattering isn't calculated. A light atom's force constants and own wavenumbers are with every other atom held, along its three principal axes, and aren't lines of a spectrum. Its quartiles are those of the wavenumbers among which its kinetic energy along that axis is shared once all atoms move. Inside the host's bands these are rough, since they rest mostly on the perfect crystal's force constants, and are no sharp lines. A small v is a vacancy.", "structure_in_r²SCAN": {"shape": "One H lies between the sites, with 1 S at 1.36 Å and 1 O at 1.90 Å. One S lies 0.58 Å from a 2-fold site of O, with 1 H at 1.36 Å, 2 Si at 2.17 to 2.19 Å and 1 O at 2.80 Å. Those two atoms are 1.36 Å apart.", "point_group": "C1", "atoms_Å": {"H#1": "0.000 0.000 0.000", "S#2": "-0.940 0.290 0.946"}, "largest_force_left_eV/Å": 0.008}, "electrons_in_r²SCAN": {"net_spin_μB": 0, "least_gap_within_one_spin_at_the_k_point_eV": 6.6, "energies_of_other_net_spins_above_it_unrelaxed_eV": {"2 μB": 6.4}}, "top_of_the_host's_phonon_bands_in_r²SCAN": "1226 cm⁻¹, from the force constants of a perfect cell of 144 sites. Those lack the long-range field of the longest longitudinal optical waves, which may lie higher, or in a gap. Without that field a gap among the optical bands can also close, and a mode in it then isn't listed.", "local_modes": [{"r²SCAN_wavenumber_cm⁻¹": 2429, "degeneracy": 1, "lies": "98% above the host's phonon bands", "motion": "It mainly stretches S#2–H#1.", "shares_of_its_kinetic_energy": {"H#1": 0.97, "S#2": 0.03}, "moves_for_a_longest_of_1": {"H#1": "0.68 -0.18 -0.71"}, "changes_of_bonds_with_those_moves": {"H#1–S#2": 1.03}, "direction_of_H#1's_move": "45° from the c axis", "isotopes_in_r²SCAN": [{"change": "D in place of H at H#1", "wavenumber_cm⁻¹": 1748, "shift_cm⁻¹": -681.3, "ratio_of_H's_to_D's": 1.39}, {"change": "³⁴S in place of ³²S at S#2", "wavenumber_cm⁻¹": 2427, "shift_cm⁻¹": -2.2}], "anharmonic_in_r²SCAN": {"fundamental_cm⁻¹": "not given, as the stretch pulls on the neighbours too hard for one coordinate to describe it, which makes its harmonic value rough too", "change_in_S#2–H#1_in_Å_and_energy_in_eV": ["-0.303 1.828", "-0.151 0.333", "0.000 0.000", "0.151 0.178", "0.303 0.518", "0.454 0.845", "0.606 1.075"]}, "by_method_cm⁻¹": {"r²SCAN": 2429, "HSE06": 2478, "PBEsol": 2168, "RPBE": 2370}, "methods'_range_as_%_of_their_mean": 13.1}, {"r²SCAN_wavenumber_cm⁻¹": 883, "degeneracy": 1, "lies": "in the gap between the host's phonon bands, from 861 to 1062 cm⁻¹, but so near them that the longest longitudinal optical waves, which the cell lacks, may reach it", "motion": "H#1 moves across its bond to S#2: a bend, or wag.", "shares_of_its_kinetic_energy": {"H#1": 0.76, "S#2": 0.03}, "moves_for_a_longest_of_1": {"H#1": "0.46 -0.64 0.61"}, "direction_of_H#1's_move": "52° from the c axis", "isotopes_in_r²SCAN": [{"change": "D in place of H at H#1", "no_value": "It then mixes with other modes, or no longer counts as local."}], "by_method_cm⁻¹": {"r²SCAN": 883, "HSE06": 885, "PBEsol": 867, "RPBE": 863}, "methods'_range_as_%_of_their_mean": 2.5}], "light_atoms_in_r²SCAN": [{"atom": "H#1", "neighbours_Å": {"S#2": 1.365}, "principal_axes": [{"axis": "-0.68 0.18 0.71", "force_constant_eV/Å²": 21.1, "own_wavenumber_cm⁻¹": 2388, "quartiles_cm⁻¹": [2430, 2430, 2430]}, {"axis": "0.47 -0.63 0.61", "force_constant_eV/Å²": 2.66, "own_wavenumber_cm⁻¹": 847, "quartiles_cm⁻¹": [880, 880, 880]}, {"axis": "0.56 0.75 0.35", "force_constant_eV/Å²": 1.88, "own_wavenumber_cm⁻¹": 712, "quartiles_cm⁻¹": [690, 730, 740]}], "harmonic_zero_point_energy_saved_by_D_meV": 70}], "bonds_by_method_Å": {"H#1–S#2": {"r²SCAN": 1.365, "HSE06": 1.361, "PBEsol": 1.397, "RPBE": 1.372}}, "host_crystal": {"primitive_cell_Å": ["4.9192 0.0000 0.0000", "-2.4596 4.2602 0.0000", "0.0000 0.0000 5.4160"], "supercell_matrices": {"72 sites": [[-1, -2, -1], [1, 2, -1], [2, 0, -1]]}}, "run_times": ["r²SCAN relaxation, force constants and local modes, in VASP, in the small cell (73 atoms): 2,240 s on 16 vCPUs (AMD EPYC).", "HSE06 relaxation and displacements, in VASP, in the small cell (73 atoms): 2,357 s on 16 vCPUs (AMD EPYC).", "PBEsol relaxation and displacements, in VASP, in the small cell (73 atoms): 275 s on 16 vCPUs (AMD EPYC).", "RPBE relaxation and displacements, in VASP, in the small cell (73 atoms): 314 s on 16 vCPUs (AMD EPYC).", "r²SCAN single point at another spin, in VASP, in the small cell (73 atoms): 94 s on 16 vCPUs (Intel Xeon)."]}